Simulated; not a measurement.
{"formula": "SrTi4(AsO4)6", "space_group": "R-3", "property": "Bader charges", "method": {"name": "r²SCAN, with Bader's analysis of the density", "program": "our DFT code", "known_error": "In our tests on over 100 crystals, our DFT code's and VASP's mean charges of an element differed by 0.01 e in the median, and by about 0.3 e at most, in perchlorates, where our DFT code's match a calculation with all the electrons."}, "notes": ["Sites are numbered by element in the order of the structure's list, and are given only where an element's atoms differ by 0.05 e or more.", "A Bader charge is not an oxidation state: in a salt it's usually smaller, and in an alloy it also counts how the atoms share the space.", "Our own script averages the atoms' charges, and gives any maximum of the density on a bond between two like atoms of a non-metal or metalloid to those atoms.", "The remaining notes are on the crystal's structure and ground state.", "In a wide-gap oxide of Ti, V, Nb, Ta, Mo or W, the gap in r²SCAN is typically 0 to 15% below the measured edge of absorption, by our tests."], "values": {"mean_charges_e": {"Sr": 1.71, "Ti": 2.44, "As": 2.91, "O": -1.21}, "charges_of_unlike_sites_e": {"O1": -1.18, "O2": -1.25, "O3": -1.17, "O4": -1.22}, "mean_basin_volumes_Å3": {"Sr": 18.2, "Ti": 6.8, "As": 7.6, "O": 15.9}}, "structure": {"cell": {"a": 8.558, "c": 23.295}, "sites": [["Sr", "3a", 0, 0, 0], ["Ti", "6c", 0, 0, 0.1465], ["Ti", "6c", 0, 0, 0.3551], ["As", "18f", 0.002, 0.2814, 0.748], ["O", "18f", 0.0138, 0.821, 0.1889], ["O", "18f", 0.0237, 0.1866, 0.0883], ["O", "18f", 0.087, 0.2161, 0.399], ["O", "18f", 0.0934, 0.2154, 0.6962]], "relaxed_in": "r²SCAN", "starting_structure": "a guess, made by putting other elements into another crystal's structure, and relaxing or resizing it with learned potentials"}, "ground_state": {"method": "r²SCAN", "program": "our DFT code", "energy_above_hull_meV_per_atom": 0, "magnetic_order": "none"}, "notes_on_the_results": {"notes": ["The basins leave out 4% of the cell, where the density is under 0.001 electrons per bohr³."]}, "run_times": {"this_property": ["Our DFT code, r²SCAN single point with Bader charges (35 atoms, 98 k-points): 22 s on 16 vCPUs (AMD EPYC)."]}}